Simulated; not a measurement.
{"material": "amorphous Si₅₄Sr₂₉Ta₁₇ oxynitride with 35% N", "family": "silicate, aluminate and oxynitride glasses", "design": {"Al": 0, "Mg": 0, "Sr": 29, "La": 0, "Y": 0, "Sc": 0, "Ta": 17, "Ti": 0, "nitrogen": 35}, "nominal_atomic_percent": {"Si": 21.36, "Sr": 11.47, "Ta": 6.73, "O": 39.28, "N": 21.15}, "method": "One small cell of this glass, which a learned potential quenched from the melt. r²SCAN in the DFT code relaxed the atoms without spin, in a cell whose volume the potential had set, and HSE06 was run on the result. A gap lies between a cell's highest filled and lowest empty levels at Γ, so tail and defect states count. The formation energy is from the elements' crystals and O₂ and N₂ molecules, with no correction. The quench is many orders of magnitude faster than any real melt's, and the glass has no hydrogen or pores, so a deposited film may be denser or lighter. This composition may crystallise, unmix or lose nitrogen when it is really melted.", "check_against_measurements": "None of these values has been checked against measurements.", "atoms_in_the_cell": {"N": 16, "O": 31, "Si": 16, "Sr": 8, "Ta": 6}, "shows_crystalline_order": false, "formation_energy_ev_per_atom": -2.34, "r2scan_gap_ev": 2.88, "hse06_gap_ev": 3.813, "relaxation": {"converged": true, "steps": 12, "energy_change_ev": -0.344, "largest_force_left_ev_per_angstrom": 0.043}, "structure_from_the_learned_potential": {"cubic_cell_side_angstrom": 10.351, "positions_angstrom": {"N": [[6.898, 3.314, 4.939], [9.655, 7.744, 9.439], [6.819, 6.486, 2.054], [8.186, 10.195, 9.055], [3.348, 5.365, 8.885], [7.616, 8.459, 4.727], [3.156, 3.696, 0.912], [5.548, 6.895, 4.66], [6.308, 6.821, 9.494], [8.146, 5.743, 4.458], [8.464, 5.625, 10.339], [0.953, 5.578, 0.187], [9.613, 6.914, 2.087], [1.814, 1.197, 1.66], [0.495, 9.445, 2.956], [5.349, 2.267, 2.702]], "O": [[1.85, 7.038, 2.966], [7.022, 5.603, 7.066], [5.986, 1.092, 7.838], [4.601, 4.156, 4.544], [8.984, 7.416, 6.796], [2.105, 8.786, 0.916], [8.78, 1.644, 3.559], [6.613, 1.724, 10.279], [2.086, 8.885, 6.222], [1.427, 2.493, 9.526], [0.684, 9.83, 8.252], [6.031, 4.423, 0.512], [3.942, 1.473, 10.343], [1.207, 0.99, 6.108], [8.645, 4.324, 2.37], [4.19, 3.023, 7.633], [6.454, 9.358, 1.695], [4.699, 1.658, 5.452], [5.302, 9.43, 4.562], [10.223, 7.461, 4.639], [2.164, 4.497, 6.516], [10.223, 10.088, 0.387], [10.326, 3.634, 4.868], [3.684, 8.113, 8.832], [4.115, 8.302, 2.488], [4.586, 5.488, 6.753], [5.717, 8.202, 7.07], [9.69, 5.125, 8.006], [3.38, 0.484, 7.514], [8.416, 2.505, 8.409], [3.432, 6.35, 0.972]], "Si": [[0.347, 7.785, 3.102], [6.058, 8.359, 5.515], [5.399, 2.715, 4.327], [8.686, 7.221, 5.197], [2.851, 7.608, 1.764], [9.702, 9.482, 9.277], [2.429, 2.149, 0.406], [8.312, 5.936, 2.723], [4.577, 1.542, 7.106], [3.454, 4.467, 7.454], [1.119, 10.051, 1.486], [9.926, 6.555, 0.365], [7.405, 1.331, 8.804], [6.829, 5.855, 0.446], [1.851, 10.212, 7.086], [2.608, 5.17, 0.111]], "Sr": [[9.698, 3.504, 10.317], [0.35, 2.984, 7.258], [3.061, 10.241, 4.177], [8.153, 0.515, 1.509], [2.203, 4.604, 3.979], [9.639, 10.228, 5.02], [5.229, 9.733, 9.808], [1.294, 7.042, 7.749]], "Ta": [[5.987, 8.1, 2.961], [6.15, 5.225, 5.391], [5.083, 2.809, 0.932], [8.677, 3.416, 4.084], [4.837, 6.838, 8.288], [8.359, 6.319, 8.34]]}}, "structure_relaxed_by_dft": {"cubic_cell_side_angstrom": 10.351, "positions_angstrom": {"N": [[6.896, 3.357, 4.915], [9.675, 7.743, 9.47], [6.787, 6.512, 2.072], [8.179, 10.184, 9.017], [3.394, 5.37, 8.9], [7.717, 8.533, 4.966], [3.187, 3.661, 0.884], [5.637, 6.857, 4.567], [6.314, 6.804, 9.478], [8.196, 5.781, 4.487], [8.47, 5.655, 0.01], [0.99, 5.603, 0.212], [9.584, 6.963, 2.105], [1.91, 1.115, 1.647], [0.485, 9.475, 2.955], [5.334, 2.247, 2.696]], "O": [[1.787, 7.018, 2.954], [7.083, 5.642, 7.036], [6.009, 1.138, 7.823], [4.558, 4.131, 4.571], [9.141, 7.344, 6.88], [1.889, 8.663, 0.838], [8.786, 1.691, 3.5], [6.684, 1.742, 10.285], [2.179, 8.845, 6.247], [1.42, 2.448, 9.544], [0.692, 9.811, 8.213], [6.035, 4.437, 0.545], [3.989, 1.468, 10.328], [1.269, 0.956, 6.077], [8.652, 4.377, 2.367], [4.16, 3.029, 7.566], [6.358, 9.299, 1.633], [4.74, 1.614, 5.423], [5.318, 9.327, 4.403], [10.251, 7.524, 4.673], [2.135, 4.562, 6.574], [10.197, 10.154, 0.357], [10.27, 3.629, 4.93], [3.689, 8.108, 8.938], [3.908, 8.386, 2.388], [4.586, 5.514, 6.745], [5.602, 8.187, 6.984], [9.685, 5.059, 8.112], [3.422, 0.478, 7.512], [8.449, 2.496, 8.354], [3.458, 6.323, 1.006]], "Si": [[0.314, 7.816, 3.126], [6.102, 8.307, 5.448], [5.4, 2.73, 4.32], [8.747, 7.227, 5.297], [2.701, 7.552, 1.682], [9.703, 9.481, 9.255], [2.462, 2.115, 0.388], [8.289, 5.993, 2.755], [4.596, 1.548, 7.089], [3.471, 4.491, 7.456], [1.085, 10.041, 1.456], [9.942, 6.564, 0.4], [7.444, 1.339, 8.786], [6.824, 5.88, 0.46], [1.897, 10.183, 7.069], [2.64, 5.145, 0.126]], "Sr": [[9.675, 3.494, 10.338], [0.381, 2.949, 7.284], [3.017, 10.3, 4.108], [8.129, 0.391, 1.555], [2.161, 4.672, 4.146], [9.629, 10.279, 5.047], [5.246, 9.79, 9.732], [1.308, 7.066, 7.855]], "Ta": [[5.722, 8.074, 2.842], [6.166, 5.239, 5.412], [5.126, 2.805, 0.917], [8.669, 3.441, 4.059], [4.821, 6.867, 8.296], [8.387, 6.294, 8.383]]}}, "run_times": ["a learned potential's quench at 7 K/ps in LAMMPS, 4 melts to a run, 4 runs (402 atoms): 3,438 to 4,545 s each on 4 vCPUs (AMD EPYC).", "a learned potential's quench of 6 small cells in LAMMPS (81 atoms): 288 s on 4 vCPUs (AMD EPYC).", "r²SCAN relaxation, 6 runs (77 to 84 atoms): 45 to 149 s each on 16 vCPUs (AMD EPYC).", "r²SCAN single point, 6 runs (77 to 84 atoms): 8 to 12 s each on 16 vCPUs (AMD EPYC, Intel Xeon).", "HSE06 single point, 6 runs (77 to 84 atoms): 14 to 27 s each on 16 vCPUs (AMD EPYC, Intel Xeon)."]}